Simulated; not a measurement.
{"series": "Adsorption of CHx on hydroxylated monoclinic ZrO₂(-111), with 4.5 bridging OH per nm²", "what_changes": "the number of H", "about": "These values are gathered from the members' own records, and the series may have further members that aren't given here. A pair of members is compared in the methods that have both. The methods disagree on it if two put it in opposite orders, each by more than any stated margin, and it's otherwise too close to tell if one is within that margin. Signs are counted likewise. A percentage is null where the mean size is within the margin. Agreement between methods doesn't show that they're right.", "quantities": [{"quantity": "adsorption energy, in eV", "methods_and_checks": ["Plane-wave PAW DFT, with one adsorbate in a periodic slab's cell. A learned potential proposed the poses, r²SCAN+rVV10 relaxed the best, and the other functionals took its lowest structure, which they relaxed again on metals and left as it was elsewhere, so another form may be lower in them. Each value is for the lowest structure found in which the adsorbate stays whole, counted from the clean slab and the free adsorbate, and is negative for binding. A member that reacted in every start, or in effect in its lowest structure, is missing. Reactions weren't searched for and no barrier was calculated, so a member with no remark on a lower product may be only metastable too. Members can also differ in their cell, as each one's coverage shows, and unlike surfaces in their slab's thickness and in how fully they're ended."], "members": [{"member": "CH2", "note": "0.8 per nm²; C bonded to the surface's Zr at 2.34 Å; its class is unchecked against measurements", "r²SCAN+rVV10": -2.52, "rev-vdW-DF2": -2.76, "RPBE-D3": -2.59, "HSE06-D3": -2.78, "ωB97M-V": -2.8}, {"member": "CH3", "note": "0.8 per nm²; C bonded to the surface's Zr at 2.86 Å; its class is unchecked against measurements", "r²SCAN+rVV10": -0.42, "rev-vdW-DF2": -0.39, "RPBE-D3": -0.38, "HSE06-D3": -0.43, "ωB97M-V": -0.42}, {"member": "CH4", "note": "0.8 per nm²; C partly bonded to the surface's Zr at 3.19 Å; its class is unchecked against measurements", "r²SCAN+rVV10": -0.28, "rev-vdW-DF2": -0.21, "RPBE-D3": -0.24, "HSE06-D3": -0.31, "ωB97M-V": -0.3}], "agreement": {"margin": 0.05, "all methods": {"on_each_member's_sign": {"agree": 3, "disagree": 0}, "on_each_pair's_order": {"agree": 3, "disagree": 0}}, "rev-vdW-DF2 against r²SCAN+rVV10": {"on_each_member's_sign": {"agree": 3, "disagree": 0}, "on_each_pair's_order": {"agree": 3, "disagree": 0}, "mean_difference": -0.0467, "mean_absolute_difference_as_percent_of_the_mean_size": 10.6, "mean_absolute_difference_in_changes_between_members_as_percent_of_their_mean_size": 13.8}, "RPBE-D3 against r²SCAN+rVV10": {"on_each_member's_sign": {"agree": 3, "disagree": 0}, "on_each_pair's_order": {"agree": 3, "disagree": 0}, "mean_difference": 0.00333, "mean_absolute_difference_as_percent_of_the_mean_size": 4.7, "mean_absolute_difference_in_changes_between_members_as_percent_of_their_mean_size": 4.9}, "HSE06-D3 against r²SCAN+rVV10": {"on_each_member's_sign": {"agree": 3, "disagree": 0}, "on_each_pair's_order": {"agree": 3, "disagree": 0}, "mean_difference": -0.1, "mean_absolute_difference_as_percent_of_the_mean_size": 9.3, "mean_absolute_difference_in_changes_between_members_as_percent_of_their_mean_size": 11.2}, "ωB97M-V against r²SCAN+rVV10": {"on_each_member's_sign": {"agree": 3, "disagree": 0}, "on_each_pair's_order": {"agree": 3, "disagree": 0}, "mean_difference": -0.1, "mean_absolute_difference_as_percent_of_the_mean_size": 9.3, "mean_absolute_difference_in_changes_between_members_as_percent_of_their_mean_size": 12.5}}}]}